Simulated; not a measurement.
{"formula": "Ba4CePd3O12", "space_group": "C2/m", "property": "Bader charges", "method": {"name": "r²SCAN, with Bader's analysis of the density", "program": "our DFT code", "known_error": "In our tests on over 100 crystals, our DFT code's and VASP's mean charges of an element differed by 0.01 e in the median, and by about 0.3 e at most, in perchlorates, where our DFT code's match a calculation with all the electrons."}, "notes": ["Sites are numbered by element in the order of the structure's list, and are given only where an element's atoms differ by 0.05 e or more.", "A Bader charge is not an oxidation state: in a salt it's usually smaller, and in an alloy it also counts how the atoms share the space.", "Our own script averages the atoms' charges, and gives any maximum of the density on a bond between two like atoms of a non-metal or metalloid to those atoms.", "The remaining notes are on the crystal's structure and ground state.", "In our tests on compounds of Rh, Ir, Pd, Pt or Au with oxygen or a halogen, the gap in r²SCAN was typically 30 to 50% narrower than HSE06's, which may itself be too wide."], "values": {"mean_charges_e": {"Ba": 1.62, "Ce": 2.3, "Pd": 1.43, "O": -1.09}, "charges_of_unlike_sites_e": {"Pd1": 1.38, "Pd2": 1.45, "O1": -1.14, "O2": -1.03, "O3": -1.15, "O4": -1.03}, "mean_basin_volumes_Å3": {"Ba": 23.3, "Ce": 14.7, "Pd": 10.7, "O": 13.2}}, "structure": {"cell": {"a": 10.16, "b": 5.864, "c": 10.807, "beta": 112.06}, "sites": [["Ba", "4i", 0.1311, 0, 0.3847], ["Ba", "4i", 0.2737, 0, 0.8527], ["Ce", "2a", 0, 0, 0], ["Pd", "2d", 0, 0.5, 0.5], ["Pd", "4i", 0.428, 0, 0.237], ["O", "4i", 0.2325, 0, 0.0999], ["O", "4i", 0.3786, 0, 0.6103], ["O", "8j", 0.0137, 0.2577, 0.8588], ["O", "8j", 0.1154, 0.2745, 0.6399]], "relaxed_in": "r²SCAN", "starting_structure": "a guess, made by putting other elements into another crystal's structure, and relaxing or resizing it with learned potentials"}, "ground_state": {"method": "r²SCAN", "program": "our DFT code", "energy_above_hull_meV_per_atom": 0, "magnetic_order": "none"}, "run_times": {"this_property": ["Our DFT code, r²SCAN single point with Bader charges (20 atoms, 147 k-points): 38 s on 16 vCPUs (Intel Xeon)."]}}